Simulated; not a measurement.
{"series": "Wet etching by H₂O₂ with H₃O⁺, as an oxidant, with 3 further water molecules: MH–H with two M′H₃ groups", "what_changes": "the elements M and M′", "about": "These values are gathered from the members' own records, and the series may have further members that aren't given here. A pair of members is compared in the methods that have both. The methods disagree on it if two put it in opposite orders, each by more than any stated margin, and it's otherwise too close to tell if one is within that margin. Signs are counted likewise. A percentage is null where the mean size is within the margin. Agreement between methods doesn't show that they're right.", "quantities": [{"quantity": "the free-energy barrier at 25 °C, in kJ/mol, as the largest rise from the separate reactants, their complex or an intermediate", "methods_and_checks": ["Each cluster is a free molecule, whose name gives the bond that breaks after a dash, or as atoms 1 and 2 of its SMILES, and one step's rate isn't a film's etch rate. The functionals' values are def2-TZVPD single points by PySCF 2.15.1, in SMD water unless another continuum is named, on B3LYP-D4's structures, which a learned potential proposed, and with B3LYP-D4's vibrations. Any CCSD(T) is Psi4 1.11's DLPNO, with MP2's correction to the basis limit and ωB97M-V's solvation. The separate reactants are the cluster alone, and the etchant with its waters, each at 1 mol/L but for water, which is pure. Every method's barrier is along the path whose top is the lowest found by ωB97M-V, though it may start from a minimum beside that path, and every method's highest free energy is on that same path, which needn't be the lowest by the other methods. These calculations missed their check against measurements. ωB97M-V's barriers are 13 kJ/mol (17%) off on average for molecules in water, and order 49 of 53 clearly different pairs rightly, but its differences are about as far off as the measured ones are large. Against films' etch rates it's 27 kJ/mol (30%) off for Si, Ge and their compounds, and 44 (54%) too low for metals' oxides. It orders only 24 of 35 clear pairs of films rightly, and wrongly makes nitride faster than silica in dilute HF, and Ge slower than Si in H₂O₂.", "In our oxidations by peroxides, ωB97M-V is on average 14 kJ/mol (about 12% of the barrier) above CCSD(T) at 100 highest saddles whose O–O is over 1.7 Å, by up to 49, but on average level with it at 292 shorter ones. So a barrier with a long O–O is probably too high, and its choice between two mechanisms with unlike O–O lengths is unreliable.", "The products' complex is the lowest oxidised form that was found, which may lie further steps beyond the last saddle.", "The etchant's parts start together, and the cost of bringing them together from a dilute bath is left out."], "members": [{"member": "SiH(SiH₃)₂–H", "note": "Oxidation in one step. Its zero leaves out the coming together of H₂O₂ and H₃O⁺ from a dilute bath, whose free energy is +17 kJ/mol by ωB97M-V at 1 mol/L, from three waters round each. Its record lists a doubt.", "ωB97M-V": 151.5, "PBE0-D3(BJ)": 124.6, "r²SCAN-D4": 91.3, "LC-ωPBE-D3(BJ)": 173.2, "CCSD(T)": 140.7, "ωB97M-V in C-PCM": 148.6}, {"member": "GeH(GeH₃)₂–H", "note": "Oxidation in one step. Its zero leaves out the coming together of H₂O₂ and H₃O⁺ from a dilute bath, whose free energy is +17 kJ/mol by ωB97M-V at 1 mol/L, from three waters round each.", "ωB97M-V": 130.6, "PBE0-D3(BJ)": 105.9, "r²SCAN-D4": 75.6, "LC-ωPBE-D3(BJ)": 149.9, "ωB97M-V in C-PCM": 141.7}], "agreement": {"margin": 4.0, "all methods": {"on_each_member's_sign": {"agree": 2, "disagree": 0}, "on_each_pair's_order": {"agree": 1, "disagree": 0}}, "PBE0-D3(BJ) against ωB97M-V": {"on_each_member's_sign": {"agree": 2, "disagree": 0}, "on_each_pair's_order": {"agree": 1, "disagree": 0}, "mean_difference": -25.8, "mean_absolute_difference_as_percent_of_the_mean_size": 18.3, "mean_absolute_difference_in_changes_between_members_as_percent_of_their_mean_size": 10.5}, "r²SCAN-D4 against ωB97M-V": {"on_each_member's_sign": {"agree": 2, "disagree": 0}, "on_each_pair's_order": {"agree": 1, "disagree": 0}, "mean_difference": -57.6, "mean_absolute_difference_as_percent_of_the_mean_size": 40.8, "mean_absolute_difference_in_changes_between_members_as_percent_of_their_mean_size": 24.9}, "LC-ωPBE-D3(BJ) against ωB97M-V": {"on_each_member's_sign": {"agree": 2, "disagree": 0}, "on_each_pair's_order": {"agree": 1, "disagree": 0}, "mean_difference": 20.5, "mean_absolute_difference_as_percent_of_the_mean_size": 14.5, "mean_absolute_difference_in_changes_between_members_as_percent_of_their_mean_size": 11.5}, "ωB97M-V in C-PCM against ωB97M-V": {"on_each_member's_sign": {"agree": 2, "disagree": 0}, "on_each_pair's_order": {"agree": 1, "disagree": 0}, "mean_difference": 4.1, "mean_absolute_difference_as_percent_of_the_mean_size": 5.0, "mean_absolute_difference_in_changes_between_members_as_percent_of_their_mean_size": 67.0}}}, {"quantity": "the path's highest free energy above the separate reactants at 25 °C, in kJ/mol", "methods_and_checks": ["Each cluster is a free molecule, whose name gives the bond that breaks after a dash, or as atoms 1 and 2 of its SMILES, and one step's rate isn't a film's etch rate. The functionals' values are def2-TZVPD single points by PySCF 2.15.1, in SMD water unless another continuum is named, on B3LYP-D4's structures, which a learned potential proposed, and with B3LYP-D4's vibrations. Any CCSD(T) is Psi4 1.11's DLPNO, with MP2's correction to the basis limit and ωB97M-V's solvation. The separate reactants are the cluster alone, and the etchant with its waters, each at 1 mol/L but for water, which is pure. Every method's barrier is along the path whose top is the lowest found by ωB97M-V, though it may start from a minimum beside that path, and every method's highest free energy is on that same path, which needn't be the lowest by the other methods. These calculations missed their check against measurements. ωB97M-V's barriers are 13 kJ/mol (17%) off on average for molecules in water, and order 49 of 53 clearly different pairs rightly, but its differences are about as far off as the measured ones are large. Against films' etch rates it's 27 kJ/mol (30%) off for Si, Ge and their compounds, and 44 (54%) too low for metals' oxides. It orders only 24 of 35 clear pairs of films rightly, and wrongly makes nitride faster than silica in dilute HF, and Ge slower than Si in H₂O₂.", "In our oxidations by peroxides, ωB97M-V is on average 14 kJ/mol (about 12% of the barrier) above CCSD(T) at 100 highest saddles whose O–O is over 1.7 Å, by up to 49, but on average level with it at 292 shorter ones. So a barrier with a long O–O is probably too high, and its choice between two mechanisms with unlike O–O lengths is unreliable.", "The products' complex is the lowest oxidised form that was found, which may lie further steps beyond the last saddle.", "The etchant's parts start together, and the cost of bringing them together from a dilute bath is left out."], "members": [{"member": "SiH(SiH₃)₂–H", "ωB97M-V": 151.5, "PBE0-D3(BJ)": 124.6, "r²SCAN-D4": 91.3, "LC-ωPBE-D3(BJ)": 173.2, "CCSD(T)": 140.7, "ωB97M-V in C-PCM": 148.6}, {"member": "GeH(GeH₃)₂–H", "ωB97M-V": 130.6, "PBE0-D3(BJ)": 105.9, "r²SCAN-D4": 75.6, "LC-ωPBE-D3(BJ)": 149.9, "ωB97M-V in C-PCM": 141.7}], "agreement": {"margin": 4.0, "all methods": {"on_each_member's_sign": {"agree": 2, "disagree": 0}, "on_each_pair's_order": {"agree": 1, "disagree": 0}}, "PBE0-D3(BJ) against ωB97M-V": {"on_each_member's_sign": {"agree": 2, "disagree": 0}, "on_each_pair's_order": {"agree": 1, "disagree": 0}, "mean_difference": -25.8, "mean_absolute_difference_as_percent_of_the_mean_size": 18.3, "mean_absolute_difference_in_changes_between_members_as_percent_of_their_mean_size": 10.5}, "r²SCAN-D4 against ωB97M-V": {"on_each_member's_sign": {"agree": 2, "disagree": 0}, "on_each_pair's_order": {"agree": 1, "disagree": 0}, "mean_difference": -57.6, "mean_absolute_difference_as_percent_of_the_mean_size": 40.8, "mean_absolute_difference_in_changes_between_members_as_percent_of_their_mean_size": 24.9}, "LC-ωPBE-D3(BJ) against ωB97M-V": {"on_each_member's_sign": {"agree": 2, "disagree": 0}, "on_each_pair's_order": {"agree": 1, "disagree": 0}, "mean_difference": 20.5, "mean_absolute_difference_as_percent_of_the_mean_size": 14.5, "mean_absolute_difference_in_changes_between_members_as_percent_of_their_mean_size": 11.5}, "ωB97M-V in C-PCM against ωB97M-V": {"on_each_member's_sign": {"agree": 2, "disagree": 0}, "on_each_pair's_order": {"agree": 1, "disagree": 0}, "mean_difference": 4.1, "mean_absolute_difference_as_percent_of_the_mean_size": 5.0, "mean_absolute_difference_in_changes_between_members_as_percent_of_their_mean_size": 67.0}}}]}